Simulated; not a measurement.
{"series": "Thermal ALD from Ni(iPr-amd)2 and Al(CH3CH(CH2)CH3)3", "what_changes": "the film or its face", "about": "These values are gathered from the members' own records, and the series may have further members that aren't given here. A pair of members is compared in the methods that have both. The methods disagree on it if two put it in opposite orders, each by more than any stated margin, and it's otherwise too close to tell if one is within that margin. Signs are counted likewise. A percentage is null where the mean size is within the margin. Agreement between methods doesn't show that they're right.", "quantities": [{"quantity": "the lowest temperature at which one dose of the precursor by itself leaves a C atom a nm² in broken ligands, in K", "methods_and_checks": ["Our own mean-field simulations of thermal ALD on one face of the film, every 25 °C from 50 to 650 °C, with rate constants from plane-wave DFT: rev-vdW-DF2's structures and vibrations, and each functional's single points. Doses are 10 Pa of the precursor for 2 s and 100 Pa of each co-reactant for 10 s. optB88-vdW is close kin to rev-vdW-DF2, and RPBE has no dispersion, which can give a molecule a false barrier to landing. The model has only the film's own surface and buries free carbon only where a quantity says so, so it can miss the decomposition that ends a real window. It assumes that by-products never return, so that an uphill cycle can run, that a dose of Si or B limits itself, and that just one layer of a compound film can react in a cycle, and mixes freely. It also assumes that H and a co-reactant's own species don't crowd the precursor's, though in DFT's layers they do. Many windows rest on that, so a note gives rev-vdW-DF2's value with shared crowding where it differs. Each cycle has its own list of steps, whose choice can change a carbon-bearing precursor's growth hundreds of times, and decide whether there is any. A full layer can jam, since a step's products need their whole size in it, which can give a false lack of growth. Growth can be very sensitive to those sizes: making one residue 7% smaller cut one cycle's a hundredfold, and giving fragments that differ only in H their own sizes, in place of one, moved some onsets by over 200 K, in several functionals alike. Growth counts as the film's where it's near its composition, the precursor doesn't go on depositing with its residues, and no one foreign solid stays favoured, with over one atom a nm² of its foreign elements on the face, through all the doses (in unlimited growth, the precursor's) of the last cycle, or of most of the last ones where they swing. One usually is after some dose, so a real film may be impure. Growth doesn't count as self-limited where a longer dose of the precursor, or of a co-reactant with Al or Zn, was found to raise the deposit steeply, to several layers. All four functionals put every checked deposition from a halide, a carbonyl or RuO4 too far uphill, by about half of its enthalpy's mean size, so a lack of growth, or etching, may be false even where they agree. This model missed our pass mark against published processes (70% of each outcome right, and temperatures within 50 K, better than guessing their median and 75% in order). So did an earlier version, whose cases guided its changes. It ran at its own doses, on flat faces, and is fitted to no case, but wasn't built blind to any. Growth counted, self-limited or not, at any temperature that the paper tried, unless one foreign solid stayed favoured. The figures are rev-vdW-DF2's. Its new cases are too few for a pass. Of 6 processes that grew the metal, it grew it in 3, but all of those are just old cases with one more dose. In 6 that grew an oxide or a nitride, it grew no metal, but nothing else either. For 7 precursors, its temperatures of decomposition were a mean 219 K from the published ones (42% of the absolute temperature; +162 K with its sign), or 120 K (23%; +40 K) if their carbon can become graphite, against 85 K for guessing their median. Many of the published ones are only upper bounds, and one is disputed. On the old cases, which are no test of the changes, it grew the metal in 19 of the 24 that did (RPBE in 4, and rev-vdW-DF2 in 2 if every adsorbate crowds every other), and wrongly in 3 of the 11 that didn't. It was off by 78 K (16%; +58 K) in 18 lowest reported temperatures of growth, against 47 K for guessing, and by 267 K (50%; +255 K) in 8 of decomposition, or 126 K (24%; +37 K) with graphite, against 86 K. Temperatures outside 50 to 650 °C count as those ends, and without graphite 9 of the 15 precursors didn't decompose below 650 °C. Most of the processes that grew the metal burn the ligands of Ru, Rh or Ir, and none confirms the model's growth from a chloride, or of a silicide or an aluminide. The model also missed our pass mark on published processes for Co, Cu, Ni, Pt, W and four nitrides, with no silicide or aluminide among them. They were listed beforehand, but the model was then changed after runs on closely related cycles, and a few weren't calculated. In rev-vdW-DF2 it grew the metal in 13 of 15 that did (7 if every adsorbate crowds every other, and 4 in RPBE), though two of those were only a Cu precursor's own decomposition. The count stayed at 13 until more of nitrogen's steps were added, which made it 14, but that came after these results had been seen, so the gain is no test. It grew the metal in just 2 of 12 more that had been set aside as poorer tests. It grew a conducting nitride in 2 of 10 that did, and only from 450 °C. Of 28 that gave an oxide, another nitride or nothing, it wrongly grew the conductor in 11 (4 with that crowding), and nothing in 14. With O₂ or O₃ as the only co-reactant, all 12 processes of Co, Cu, Ni and W really gave oxides, but it gave the metal in 7. It was off by a mean 122 K (23% of the absolute temperature; +89 K with its sign) in 11 lowest reported temperatures of growth, most of all on the nitrides, against 79 K for guessing their median. In 11 temperatures of decomposition, many only bounds and none on Cu or Ni, it was off by 264 K (51%; +264 K), or 135 K (26%; +84 K) with graphite, against 66 K. Those figures count as 650 °C the 2 that didn't grow below that, and the 7 that didn't decompose (1 with graphite)."], "members": [{"member": "NiAl(100)", "note": "None up to 923 K in RPBE. Perhaps lower in rev-vdW-DF2, r²SCAN+rVV10 and optB88-vdW. The precursor's carbon has no sink in the model's main runs, so any that stays shuts the face, and limits the growth by assumption. A lack of deposition by the precursor alone, or a window's upper end, is therefore no sign that it's stable. In the other limit, if its carbon can also become graphite with no barrier, which may be too easy, the precursor alone still stops up to 650 °C in rev-vdW-DF2. Other residues, or fragments that don't reach bare C, can still shut the face, so that is no sign of stability either.", "rev-vdW-DF2": 323.0, "r²SCAN+rVV10": 323.0, "optB88-vdW": 323.0}, {"member": "NiAl(110)", "note": "None up to 923 K in RPBE. Perhaps lower in rev-vdW-DF2, r²SCAN+rVV10 and optB88-vdW. As the precursor lands, a ligand already lets go of much of its hold on the metal, so its binding includes that, and its first barriers aren't those of the whole molecule. Whether a search finds such a form is partly chance, and can make similar precursors' binding differ by over 2 eV. The precursor's carbon has no sink in the model's main runs, so any that stays shuts the face, and limits the growth by assumption. A lack of deposition by the precursor alone, or a window's upper end, is therefore no sign that it's stable. In the other limit, if its carbon can also become graphite with no barrier, which may be too easy, the precursor alone first goes on depositing at 450 °C in rev-vdW-DF2. Only bare C atoms and chains become graphite, so any other fragments can jam the face, and delay that by over 100 K.", "rev-vdW-DF2": 323.0, "r²SCAN+rVV10": 323.0, "optB88-vdW": 323.0}, {"member": "Ni₂Al₃(10-11)", "note": "Perhaps lower in optB88-vdW and RPBE. With shared crowding, 323 K. As the precursor lands, a ligand already lets go of much of its hold on the metal, so its binding includes that, and its first barriers aren't those of the whole molecule. Whether a search finds such a form is partly chance, and can make similar precursors' binding differ by over 2 eV. The precursor's carbon has no sink in the model's main runs, so any that stays shuts the face, and limits the growth by assumption. A lack of deposition by the precursor alone, or a window's upper end, is therefore no sign that it's stable. In the other limit, if its carbon can also become graphite with no barrier, which may be too easy, the precursor alone still stops up to 650 °C in rev-vdW-DF2. Other residues, or fragments that don't reach bare C, can still shut the face, so that is no sign of stability either. Near or below the simulated amounts of N*, DFT's layers rebuild the face or react, so their saturation is unsure, and a real face may go on reacting.", "rev-vdW-DF2": 348.0, "r²SCAN+rVV10": 398.0, "optB88-vdW": 323.0, "RPBE": 323.0}], "agreement": {"margin": 25.0, "all methods but RPBE": {"on_each_member's_sign": {"agree": 3, "disagree": 0}, "on_each_pair's_order": {"agree": 0, "disagree": 0, "too_close_to_tell": 3}}, "all methods": {"on_each_member's_sign": {"agree": 3, "disagree": 0}, "on_each_pair's_order": {"agree": 0, "disagree": 0, "too_close_to_tell": 3}}, "r²SCAN+rVV10 against rev-vdW-DF2": {"on_each_member's_sign": {"agree": 3, "disagree": 0}, "on_each_pair's_order": {"agree": 0, "disagree": 0, "too_close_to_tell": 3}, "mean_difference": 16.7, "mean_absolute_difference_as_percent_of_the_mean_size": 5.0, "mean_absolute_difference_in_changes_between_members_as_percent_of_their_mean_size": null}, "optB88-vdW against rev-vdW-DF2": {"on_each_member's_sign": {"agree": 3, "disagree": 0}, "on_each_pair's_order": {"agree": 0, "disagree": 0, "too_close_to_tell": 3}, "mean_difference": -8.33, "mean_absolute_difference_as_percent_of_the_mean_size": 2.5, "mean_absolute_difference_in_changes_between_members_as_percent_of_their_mean_size": null}}}, {"quantity": "the width of the film's window of self-limited growth up to 400 °C, in K (25 for each temperature in it)", "methods_and_checks": ["Our own mean-field simulations of thermal ALD on one face of the film, every 25 °C from 50 to 650 °C, with rate constants from plane-wave DFT: rev-vdW-DF2's structures and vibrations, and each functional's single points. Doses are 10 Pa of the precursor for 2 s and 100 Pa of each co-reactant for 10 s. optB88-vdW is close kin to rev-vdW-DF2, and RPBE has no dispersion, which can give a molecule a false barrier to landing. The model has only the film's own surface and buries free carbon only where a quantity says so, so it can miss the decomposition that ends a real window. It assumes that by-products never return, so that an uphill cycle can run, that a dose of Si or B limits itself, and that just one layer of a compound film can react in a cycle, and mixes freely. It also assumes that H and a co-reactant's own species don't crowd the precursor's, though in DFT's layers they do. Many windows rest on that, so a note gives rev-vdW-DF2's value with shared crowding where it differs. Each cycle has its own list of steps, whose choice can change a carbon-bearing precursor's growth hundreds of times, and decide whether there is any. A full layer can jam, since a step's products need their whole size in it, which can give a false lack of growth. Growth can be very sensitive to those sizes: making one residue 7% smaller cut one cycle's a hundredfold, and giving fragments that differ only in H their own sizes, in place of one, moved some onsets by over 200 K, in several functionals alike. Growth counts as the film's where it's near its composition, the precursor doesn't go on depositing with its residues, and no one foreign solid stays favoured, with over one atom a nm² of its foreign elements on the face, through all the doses (in unlimited growth, the precursor's) of the last cycle, or of most of the last ones where they swing. One usually is after some dose, so a real film may be impure. Growth doesn't count as self-limited where a longer dose of the precursor, or of a co-reactant with Al or Zn, was found to raise the deposit steeply, to several layers. All four functionals put every checked deposition from a halide, a carbonyl or RuO4 too far uphill, by about half of its enthalpy's mean size, so a lack of growth, or etching, may be false even where they agree. This model missed our pass mark against published processes (70% of each outcome right, and temperatures within 50 K, better than guessing their median and 75% in order). So did an earlier version, whose cases guided its changes. It ran at its own doses, on flat faces, and is fitted to no case, but wasn't built blind to any. Growth counted, self-limited or not, at any temperature that the paper tried, unless one foreign solid stayed favoured. The figures are rev-vdW-DF2's. Its new cases are too few for a pass. Of 6 processes that grew the metal, it grew it in 3, but all of those are just old cases with one more dose. In 6 that grew an oxide or a nitride, it grew no metal, but nothing else either. For 7 precursors, its temperatures of decomposition were a mean 219 K from the published ones (42% of the absolute temperature; +162 K with its sign), or 120 K (23%; +40 K) if their carbon can become graphite, against 85 K for guessing their median. Many of the published ones are only upper bounds, and one is disputed. On the old cases, which are no test of the changes, it grew the metal in 19 of the 24 that did (RPBE in 4, and rev-vdW-DF2 in 2 if every adsorbate crowds every other), and wrongly in 3 of the 11 that didn't. It was off by 78 K (16%; +58 K) in 18 lowest reported temperatures of growth, against 47 K for guessing, and by 267 K (50%; +255 K) in 8 of decomposition, or 126 K (24%; +37 K) with graphite, against 86 K. Temperatures outside 50 to 650 °C count as those ends, and without graphite 9 of the 15 precursors didn't decompose below 650 °C. Most of the processes that grew the metal burn the ligands of Ru, Rh or Ir, and none confirms the model's growth from a chloride, or of a silicide or an aluminide. The model also missed our pass mark on published processes for Co, Cu, Ni, Pt, W and four nitrides, with no silicide or aluminide among them. They were listed beforehand, but the model was then changed after runs on closely related cycles, and a few weren't calculated. In rev-vdW-DF2 it grew the metal in 13 of 15 that did (7 if every adsorbate crowds every other, and 4 in RPBE), though two of those were only a Cu precursor's own decomposition. The count stayed at 13 until more of nitrogen's steps were added, which made it 14, but that came after these results had been seen, so the gain is no test. It grew the metal in just 2 of 12 more that had been set aside as poorer tests. It grew a conducting nitride in 2 of 10 that did, and only from 450 °C. Of 28 that gave an oxide, another nitride or nothing, it wrongly grew the conductor in 11 (4 with that crowding), and nothing in 14. With O₂ or O₃ as the only co-reactant, all 12 processes of Co, Cu, Ni and W really gave oxides, but it gave the metal in 7. It was off by a mean 122 K (23% of the absolute temperature; +89 K with its sign) in 11 lowest reported temperatures of growth, most of all on the nitrides, against 79 K for guessing their median. In 11 temperatures of decomposition, many only bounds and none on Cu or Ni, it was off by 264 K (51%; +264 K), or 135 K (26%; +84 K) with graphite, against 66 K. Those figures count as 650 °C the 2 that didn't grow below that, and the 7 that didn't decompose (1 with graphite)."], "members": [{"member": "NiAl(100)", "note": "The precursor's carbon has no sink in the model's main runs, so any that stays shuts the face, and limits the growth by assumption. A lack of deposition by the precursor alone, or a window's upper end, is therefore no sign that it's stable. In the other limit, if its carbon can also become graphite with no barrier, which may be too easy, the precursor alone still stops up to 650 °C in rev-vdW-DF2. Other residues, or fragments that don't reach bare C, can still shut the face, so that is no sign of stability either.", "rev-vdW-DF2": 0.0, "r²SCAN+rVV10": 0.0, "optB88-vdW": 0.0, "RPBE": 0.0}, {"member": "NiAl(110)", "note": "As the precursor lands, a ligand already lets go of much of its hold on the metal, so its binding includes that, and its first barriers aren't those of the whole molecule. Whether a search finds such a form is partly chance, and can make similar precursors' binding differ by over 2 eV. The precursor's carbon has no sink in the model's main runs, so any that stays shuts the face, and limits the growth by assumption. A lack of deposition by the precursor alone, or a window's upper end, is therefore no sign that it's stable. In the other limit, if its carbon can also become graphite with no barrier, which may be too easy, the precursor alone first goes on depositing at 450 °C in rev-vdW-DF2. Only bare C atoms and chains become graphite, so any other fragments can jam the face, and delay that by over 100 K.", "rev-vdW-DF2": 0.0, "r²SCAN+rVV10": 0.0, "optB88-vdW": 0.0, "RPBE": 0.0}, {"member": "Ni₂Al₃(10-11)", "note": "As the precursor lands, a ligand already lets go of much of its hold on the metal, so its binding includes that, and its first barriers aren't those of the whole molecule. Whether a search finds such a form is partly chance, and can make similar precursors' binding differ by over 2 eV. The precursor's carbon has no sink in the model's main runs, so any that stays shuts the face, and limits the growth by assumption. A lack of deposition by the precursor alone, or a window's upper end, is therefore no sign that it's stable. In the other limit, if its carbon can also become graphite with no barrier, which may be too easy, the precursor alone still stops up to 650 °C in rev-vdW-DF2. Other residues, or fragments that don't reach bare C, can still shut the face, so that is no sign of stability either. At 175 °C in optB88-vdW the cycles don't settle, but swing, and their mean is given. Such swings need the model's uniform layer, and may not be real. Near or below the simulated amounts of N*, DFT's layers rebuild the face or react, so their saturation is unsure, and a real face may go on reacting.", "rev-vdW-DF2": 0.0, "r²SCAN+rVV10": 0.0, "optB88-vdW": 0.0, "RPBE": 0.0}], "agreement": {"margin": 25.0, "all methods but RPBE": {"on_each_member's_sign": {"agree": 0, "disagree": 0, "too_close_to_tell": 3}, "on_each_pair's_order": {"agree": 0, "disagree": 0, "too_close_to_tell": 3}}, "all methods": {"on_each_member's_sign": {"agree": 0, "disagree": 0, "too_close_to_tell": 3}, "on_each_pair's_order": {"agree": 0, "disagree": 0, "too_close_to_tell": 3}}, "r²SCAN+rVV10 against rev-vdW-DF2": {"on_each_member's_sign": {"agree": 0, "disagree": 0, "too_close_to_tell": 3}, "on_each_pair's_order": {"agree": 0, "disagree": 0, "too_close_to_tell": 3}, "mean_difference": 0.0, "mean_absolute_difference_as_percent_of_the_mean_size": null, "mean_absolute_difference_in_changes_between_members_as_percent_of_their_mean_size": null}, "optB88-vdW against rev-vdW-DF2": {"on_each_member's_sign": {"agree": 0, "disagree": 0, "too_close_to_tell": 3}, "on_each_pair's_order": {"agree": 0, "disagree": 0, "too_close_to_tell": 3}, "mean_difference": 0.0, "mean_absolute_difference_as_percent_of_the_mean_size": null, "mean_absolute_difference_in_changes_between_members_as_percent_of_their_mean_size": null}, "RPBE against rev-vdW-DF2": {"on_each_member's_sign": {"agree": 0, "disagree": 0, "too_close_to_tell": 3}, "on_each_pair's_order": {"agree": 0, "disagree": 0, "too_close_to_tell": 3}, "mean_difference": 0.0, "mean_absolute_difference_as_percent_of_the_mean_size": null, "mean_absolute_difference_in_changes_between_members_as_percent_of_their_mean_size": null}}}]}